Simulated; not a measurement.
{"film": "amorphous In–Ga–Zn oxide (In:Ga:Zn = 5:1:3)", "defect": "an oxygen vacancy", "series": "Oxygen vacancies in amorphous In–Ga–Zn oxide (In:Ga:Zn = 5:1:3), from site to site", "method": "Plane-wave PAW DFT in our DFT code, at the one k-point (¼, ¼, ¼) and at the film's own fixed lattice. r²SCAN found the structures, with the middle of a smooth cutoff at 330 eV in the searches and then at 540 eV. HSE06, DD-PBE0 and HISS are single points at those structures, at 510 eV. DD-PBE0 has 1/ε∞ = 0.255 of exact exchange, by the film's calculated ε∞, and HISS is a double range-separated hybrid. An even number of electrons was relaxed without spin, and then tested for a lower magnetic state in r²SCAN, but in the hybrids only at saddles with a narrow gap. \"HSE06, relaxed\" is no single point, but has each structure converged again in HSE06. At each charge DFT relaxed starting structures about the site, and for a full shell that stayed there a learned potential proposed more. The lowest form at the site was taken, which needn't be the lowest in the cell. Where hops were searched, it then settled, step by step, into any lower minimum that it reaches with its electrons kept, either over less than 0.2 eV or, if that minimum is no hop away, by a way no higher than its lowest hop. Values are for the settled form unless they say otherwise. A vacancy lies at that O site of the perfect film which is left over when all O are matched to those by the least movement, so it can move while trapped electrons stay on some of the same metals. An ionised one often settles at another site, and its main level then includes that move. Annealing, which wasn't done, would let an ionised one find lower sites and the glass close up further about it, and so raise its levels. A hop moves an O or H by over 1.5 Å to another site, or changes what an H is bonded to. It keeps any trapped electrons at every minimum and saddle on its way, and in r²SCAN has a barrier back of at least 0.15 eV. Its barrier is r²SCAN's highest saddle over the start, with no zero-point energy or correction for images. Where it has several, those within 0.1 eV of that one were tested too, and some lower ones, as where its prefactor is large. Its rate adds the waiting time over any of them that lengthens the wait by a quarter or more in some method. An untested one may still be the slowest. A rate is along that one way, and counts no time in any minimum but the start. A hop's end may fall further. A single hop may be undone, so these aren't the activation energies of diffusion. Climbing-image nudged elastic bands (NEBs) ran towards the likeliest neighbouring minima. A saddle was sought at each hump, and any that converged was relaxed down both sides, until saddles, or NEBs with no hump, joined the two ends, or a few rounds had run. The lowest hops found are given, with each sort of end in turn. Rates are from harmonic transition-state theory with quantum modes and no thermal expansion, times Skodje and Truhlar's tunnelling factor for a parabolic barrier. A prefactor is one saddle's rate divided by exp(−barrier/kT), so it includes the zero-point energy, which the barrier leaves out. Every method's rate has r²SCAN's prefactor, in which any other mode within 15 cm⁻¹ of zero counts as 15. The modes are the whole cell's, at the lower cutoff. Structures and charges are r²SCAN's. In, Ga and Zn count as bonded to O within 2.65, 2.35 and 2.5 Å, and to H within 2.45, 2.2 and 2.25. A bond to O is broken or made if it passes that by 0.15 Å on both sides. Coordinates are in Å from the O, the vacant site, the H or the middle of two H.", "film's_making": "The film is modelled by 6 cubic, periodic and stoichiometric cells of 168 atoms, with no surface and no hydrogen of their own. A learned potential cooled each from a melt, at 10 K/ps from 1,900 to 700 K, at no pressure. 2 more of this film's cells were dropped for beginning to crystallise. r²SCAN relaxed the cells to zero pressure, though a cube keeps a shear stress of about 1 GPa, and aged them: it put a vacancy (neutral, and +2) or a proton at each O, or a hydride beside each metal atom, relaxed, undid that and relaxed again, and kept any form that was over 0.04 eV lower with no O–O or metal–metal bond. A wider search can still find lower ones. A sputtered or ALD film isn't made so, and its structure may differ.", "known_errors": "At 34 sites r²SCAN's search was repeated with twice the effort and another seed. Of their 50 lowest barriers, 37 stayed within 0.05 eV. The rest moved by a median of 24%, and three several-fold, mostly as the defect began in another form. At the full cutoff and with opposite finite differences, 12 hops' r²SCAN prefactors moved by 0.08 of a decade (root mean square; 20%), but the harmonic approximation itself wasn't tested. Converged again in cells eight times as large, in r²SCAN at the lower cutoff, 61 barriers moved by 0.10 eV (root mean square; 12% of their mean), and most where the defect rearranges the film widely. Nine more had saddles whose filled level lay over r²SCAN's conduction edge or within 0.3 eV of it, and at least four of those ionised. Even with their electrons kept at the defect, the nine fell by 25% on average (17% in HSE06 at those structures), and two by over 75%. At the same structures, 31 r²SCAN barriers differed in VASP by 0.05 eV (root mean square; 6%). Against the RPA at the same structures, 36 barriers of defects with H were on average 12% lower in r²SCAN, and 7 to 8% in HSE06 and DD-PBE0, while HISS's scattered by 12%. For 24 of bare vacancies, the root mean square difference was 5% in HSE06 and DD-PBE0, 10% in r²SCAN and 14% in HISS. ", "lab_check": "We found no measured barrier or rate that is known to be this defect's, so these values are unchecked. Models of films' anneals and transistors' drift that were built on like calculations have missed their tests against measurements.", "cell": {"atoms": "In40 Ga8 Zn24 O96", "side_Å": 12.96, "film's_density_g/cm³": 6.31}, "site": "cell 3, site 164 (In3Ga), an O that was chosen at random, apart from its cell's others", "charges": [{"charge": "+2", "start": {"vacant_O_site_in_the_perfect_film": {"its_metals_(and_how_many_O_each_has)": "Ga at 1.88 Å (5 O), In at 2.16 Å (6 O), In at 2.18 Å (5 O), In at 2.23 Å (6 O)", "Bader_charge_e": -1.32, "electron's_potential_energy_over_the_mean_at_O_eV": 0.14}}, "search": "11 relaxations at neighbouring places, 14 NEBs and 19 saddles, after pooling with another search in this cell", "hops": [{"hop": "the vacancy moves", "saddles_on_the_way": 1, "film's_change": {"furthest_move": "O by 2.29 Å", "move_over_0.5_Å": "4 O, 1 Ga, 1 Zn and 1 In", "bonds_broken": "3 In–O, 1 Ga–O and 3 Zn–O", "bonds_made": "1 In–O, 1 Ga–O and 3 Zn–O"}, "saddle": {"its_unstable_mode_moves_most": "Ga", "moving_O's_metals": "In at 2.04 Å (6 O), Zn at 2.10 Å (4 O), In at 2.11 Å (5 O)", "atoms_within_3.5_Å_of_the_moving_O_xyz": "O 0.00 0.00 0.00; In -1.74 -0.50 0.92; Zn -0.24 1.77 -1.10; In 1.80 0.56 0.94; Ga 1.20 -0.94 -2.02; O 2.53 -0.28 -0.82; O 0.50 0.79 -2.56; O 1.07 2.52 0.29; Zn -0.82 2.52 1.33; O 2.04 -1.61 1.66; O -1.71 1.09 2.36; O -2.66 -1.55 -0.67; O -0.39 -1.72 -2.67; O -1.32 -2.55 1.67; O -1.58 2.97 -0.47", "imaginary_wavenumber_cm⁻¹": 99}, "end": {"metals_about_the_emptied_site": "In2Zn2"}, "end_over_the_start_eV": {"r²SCAN": -0.02, "HSE06": -0.04, "DD-PBE0": -0.04, "HISS": -0.05}, "barrier_eV": {"r²SCAN": 0.56, "HSE06": 0.51, "DD-PBE0": 0.51, "HISS": 0.5, "HSE06, relaxed": 0.5}, "barrier's_range_across_methods": {"eV": 0.06, "percent_of_their_mean": 12}, "zero-point_change_eV": 0.01, "rates": {"100 °C": {"prefactor_THz": 1.2, "log10_of_the_rate_per_second": {"r²SCAN": 4.5, "HSE06": 5.3, "DD-PBE0": 5.2, "HISS": 5.4, "HSE06, relaxed": 5.3}, "range_in_decades": 0.8}, "250 °C": {"prefactor_THz": 1.3, "log10_of_the_rate_per_second": {"r²SCAN": 6.7, "HSE06": 7.2, "DD-PBE0": 7.2, "HISS": 7.3, "HSE06, relaxed": 7.2}, "range_in_decades": 0.6}, "400 °C": {"prefactor_THz": 1.3, "log10_of_the_rate_per_second": {"r²SCAN": 7.9, "HSE06": 8.3, "DD-PBE0": 8.3, "HISS": 8.4, "HSE06, relaxed": 8.3}, "range_in_decades": 0.5}}, "notes": ["At the end, relaxing in HSE06 led to another structure, with a move of 1.2 Å, so that has no value."]}, {"hop": "the vacancy moves", "saddles_on_the_way": 3, "film's_change": {"furthest_move": "O by 2.24 Å", "move_over_0.5_Å": "6 O, 1 Ga, 3 In and 1 Zn", "bonds_broken": "3 In–O, 1 Ga–O and 2 Zn–O", "bonds_made": "4 In–O and 1 Zn–O"}, "saddle": {"its_unstable_mode_moves_most": "O", "moving_O's_metals": "Ga at 1.79 Å (4 O), In at 2.01 Å (5 O)", "atoms_within_3.5_Å_of_the_moving_O_xyz": "O 0.00 0.00 0.00; Ga 1.65 0.50 -0.49; In -1.35 -1.47 0.28; O 0.92 2.17 -1.16; O -2.29 0.24 1.29; Zn -0.98 1.70 -1.85; In -0.72 0.89 2.60; O 2.68 -1.05 -0.83; O 2.92 1.14 0.66; O -0.14 -2.98 1.20; O 0.61 2.37 2.09; O -0.80 -1.17 3.13; Zn 0.43 3.40 0.30", "imaginary_wavenumber_cm⁻¹": 149}, "end": {"metals_about_the_emptied_site": "InGaZn2"}, "end_over_the_start_eV": {"r²SCAN": 0.2, "HSE06": 0.19, "DD-PBE0": 0.18, "HISS": 0.1, "HSE06, relaxed": 0.19}, "barrier_eV": {"r²SCAN": 0.72, "HSE06": 0.64, "DD-PBE0": 0.64, "HISS": 0.55, "HSE06, relaxed": 0.64}, "barrier's_range_across_methods": {"eV": 0.18, "percent_of_their_mean": 28}, "zero-point_change_eV": 0.04, "rates": {"100 °C": {"prefactor_THz": 0.34, "log10_of_the_rate_per_second": {"r²SCAN": 1.8, "HSE06": 2.8, "DD-PBE0": 2.9, "HISS": 4.1, "HSE06, relaxed": 2.9}, "range_in_decades": 2.4}, "250 °C": {"prefactor_THz": 0.41, "log10_of_the_rate_per_second": {"r²SCAN": 4.6, "HSE06": 5.4, "DD-PBE0": 5.4, "HISS": 6.3, "HSE06, relaxed": 5.5}, "range_in_decades": 1.7}, "400 °C": {"prefactor_THz": 0.45, "log10_of_the_rate_per_second": {"r²SCAN": 6.2, "HSE06": 6.8, "DD-PBE0": 6.8, "HISS": 7.6, "HSE06, relaxed": 6.9}, "range_in_decades": 1.3}}}, {"hop": "the vacancy moves", "saddles_on_the_way": 3, "film's_change": {"furthest_move": "O by 2.32 Å", "move_over_0.5_Å": "6 O, 2 In, 1 Ga and 1 Zn", "bonds_broken": "4 In–O, 1 Ga–O and 1 Zn–O", "bonds_made": "3 In–O, 1 Ga–O and 2 Zn–O"}, "saddle": {"its_unstable_mode_moves_most": "O", "moving_O's_metals": "In at 2.03 Å (5 O), In at 2.07 Å (6 O)", "atoms_within_3.5_Å_of_the_moving_O_xyz": "O 0.00 0.00 0.00; In -0.52 -1.70 -0.99; In 0.39 0.47 1.98; O 0.66 -0.60 -2.51; Ga 2.21 0.16 -1.74; O -0.40 -1.59 2.31; O 1.32 2.25 1.41; Zn -0.46 1.23 -2.79; O 1.37 1.91 -2.00; Zn 0.90 2.95 -0.46; O 3.23 0.61 -0.21; In 1.53 -2.37 1.71; O 0.38 -3.31 0.14; O -2.21 -2.52 0.35; O 2.51 -0.58 2.23", "imaginary_wavenumber_cm⁻¹": 101}, "end": {"metals_about_the_emptied_site": "In3Zn"}, "end_over_the_start_eV": {"r²SCAN": -0.2, "HSE06": -0.24, "DD-PBE0": -0.25, "HISS": -0.34, "HSE06, relaxed": -0.24}, "barrier_eV": {"r²SCAN": 0.8, "HSE06": 0.78, "DD-PBE0": 0.78, "HISS": 0.79, "HSE06, relaxed": 0.78}, "barrier's_range_across_methods": {"eV": 0.02, "percent_of_their_mean": 3}, "zero-point_change_eV": 0.01, "rates": {"100 °C": {"prefactor_THz": 0.57, "log10_of_the_rate_per_second": {"r²SCAN": 1.0, "HSE06": 1.3, "DD-PBE0": 1.2, "HISS": 1.0, "HSE06, relaxed": 1.3}, "range_in_decades": 0.3}, "250 °C": {"prefactor_THz": 0.58, "log10_of_the_rate_per_second": {"r²SCAN": 4.1, "HSE06": 4.3, "DD-PBE0": 4.3, "HISS": 4.1, "HSE06, relaxed": 4.3}, "range_in_decades": 0.2}, "400 °C": {"prefactor_THz": 0.58, "log10_of_the_rate_per_second": {"r²SCAN": 5.8, "HSE06": 6.0, "DD-PBE0": 5.9, "HISS": 5.8, "HSE06, relaxed": 6.0}, "range_in_decades": 0.2}}}]}, {"charge": "0", "start": {"vacant_O_site_in_the_perfect_film": {"its_metals_(and_how_many_O_each_has)": "Ga at 1.88 Å (5 O), In at 2.16 Å (6 O), In at 2.18 Å (5 O), In at 2.23 Å (6 O)", "Bader_charge_e": -1.32, "electron's_potential_energy_over_the_mean_at_O_eV": 0.14}, "trapped_electrons": {"of_the_highest_filled_level": "In with 4 O has 23% (and gains 0.76 e), In with 5 O has 10% (and gains 0.29 e)", "closest_of_those_metals": "In–In at 2.84 Å, against 3.17 in the perfect film"}}, "search": "12 relaxations at neighbouring places, 10 NEBs and 13 saddles", "ionising": "It can give electrons to the conduction band. In r²SCAN the lowest such way found has its top 0.09 eV over the start. That is only an upper bound, and has no rate, since the band lies well over its true edge at this k-point.", "hops": "None with a converged saddle and its electrons trapped all the way was found within about 3.5 eV, which doesn't show that there is none."}], "note_on_the_runs": "A run of rough relaxations has up to four, with the time of all and the steps of the longest.", "run_times": ["rough r²SCAN relaxations of a search, in our DFT code, 3 runs (167 atoms): 310 to 426 s each on 8 vCPUs (AMD EPYC).", "rough r²SCAN bands, with their saddles and descents, in our DFT code, 14 runs (167 atoms): 197 to 1,254 s each on 8 vCPUs (AMD EPYC, AMD EPYC 9755, Intel Xeon).", "a rough r²SCAN saddle and its descents, in our DFT code, 3 runs (167 atoms): 347 to 1,004 s each on 4 vCPUs (AMD EPYC 9755, Intel Xeon).", "r²SCAN saddle search and single point, in our DFT code, 4 runs (167 atoms): 268 to 370 s each on 8 vCPUs (AMD EPYC, AMD EPYC 9755).", "single points in HSE06, DD-PBE0, HISS, with the search for lower states, in our DFT code, 2 runs (167 atoms): 39 s each on one H100.", "HSE06 saddle search and single point, in our DFT code (167 atoms): 36 s on one H100.", "r²SCAN relaxation and single point, in our DFT code, 3 runs (167 atoms): 251 to 351 s each on 8 vCPUs (AMD EPYC, AMD EPYC 9755).", "HSE06 relaxation and single point, in our DFT code (167 atoms): 28 s on one H100.", "the whole cell's rough r²SCAN force constants, by finite differences, in our DFT code, 2 runs (167 atoms): 171 to 218 s each on one H100.", "single points in HSE06, DD-PBE0, HISS, with the search for lower states, in our DFT code, 4 runs (167 atoms): 36 to 38 s each on one H200.", "HSE06 saddle search and single point, in our DFT code, 2 runs (167 atoms): 27 to 29 s each on one H200.", "HSE06 relaxation and single point, in our DFT code, 2 runs (167 atoms): 19 to 24 s each on one H200.", "the whole cell's rough r²SCAN force constants, by finite differences, in our DFT code, 2 runs (167 atoms): 174 to 195 s each on one H200.", "rough r²SCAN relaxations of a search, in our DFT code, 3 runs (167 atoms): 339 to 904 s each on 4 vCPUs (AMD EPYC, Intel Xeon).", "rough r²SCAN bands, with their saddles and descents, in our DFT code, 10 runs (167 atoms): 627 to 4,842 s each on 4 vCPUs (AMD EPYC, Intel Xeon)."]}